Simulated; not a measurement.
{"property": "how strain changes a point defect's energies", "host": "polar orthorhombic HfO2", "formula": "HfO2", "defect": "Lu on a site of Hf", "symbol": "Lu_Hf", "method": "Plane-wave PAW DFT, in a supercell of 144 sites with one k-point away from Γ, Gaussian smearing of 0.01 eV and no symmetry, at 0 K and without vibrations, dispersion or spin–orbit coupling. Each charge starts from its own lowest site, structure and spin, which a search of many sites, rebonded shapes and random moves had found in r²SCAN and HSE06, without strain and with an older build. HSE06 relaxed the atoms to 0.005 eV/Å without strain, and to 0.01 at each strain of the series. DD-r²SCAN and r²SCAN each moved the atoms again, without strain. Each method has its own lattice and elastic constants, and its cutoff's middle is 510 eV in HSE06, 570 eV in DD-r²SCAN and 570 eV in r²SCAN. DD-r²SCAN is a dielectric-dependent global hybrid on r²SCAN, whose 21.2% of exact exchange is the inverse of r²SCAN's optical permittivity. Each relaxed cell was searched for lower electronic states. A strained one starts from the unstrained structure and magnetic order, so another form may come lower under strain. Dipoles come from the stress less the perfect supercell's, averaged over the defect's own symmetry. Charged formation energies have Kumagai and Oba's correction, with r²SCAN's static permittivity and its slope in the strain. Their dipoles take the band edge's own slope, in place of the program's estimated offset.", "known_error": "Against measurements, and as a share of their mean size, HSE06 missed the volumes of 12 dopants in Si, Ge, GaAs and diamond by 20% on average, the pressure shifts of 16 levels in Si, Ge, GaAs and InP by 19%, and the traceless dipoles of 6 defects in Si and diamond by 26%, with every clear sign right. Most of those levels' shifts are largely the band's own. No other host was checked, and so no oxide or nitride.", "definitions": "Strain and stress are positive in tension. The conventional cell's a lies along x and its b in the plane of x and y, and tensors are listed as xx, yy, zz, yz, xz and xy. The elastic dipole is minus the formation energy's slope in the strain, with the atoms' chemical potentials fixed. The relaxation volume is that energy's slope in the pressure, where 1 Å³ is 6.24 meV/GPa. It's the crystal's change of volume at a fixed number of sites. An atom's listed neighbours are only its nearest, and may leave out bonds that are over about a tenth longer. A charged defect's values depend on where its electrons go, and have the Fermi level tied to the valence band's top unless they name the conduction band. Where a strain splits either edge, dipoles and slopes take its mean, while the series takes the highest valence state and the lowest conduction one. Under biaxial strain the crystal is a film on the named plane with a free face, and under uniaxial stress a bar along the named direction with free sides, both by linear elasticity. The values hold only for the printed form and its copies under the host's symmetry. Any form on an unlike site or along an unlike bond wasn't strained, though it can lie close in energy and have slopes of the other sign.", "notes": ["By the search it can also take the charge 0 and +1, at which it wasn't strained."], "host_crystal": {"space_group": "Pca2_1", "a_b_c_Å": {"HSE06": [5.245, 5.034, 5.061], "DD-r²SCAN": [5.226, 5.017, 5.043], "r²SCAN": [5.246, 5.03, 5.059]}, "volume_per_atom_Å3": {"HSE06": 11.14, "DD-r²SCAN": 11.02, "r²SCAN": 11.12}, "bulk_modulus_GPa": {"HSE06": 222, "DD-r²SCAN": 235, "r²SCAN": 223}, "elastic_constants_in_HSE06_GPa": {"C11": 384, "C12": 146, "C13": 108, "C22": 425, "C23": 134, "C33": 416, "C44": 100, "C55": 93, "C66": 137}, "band_gap_eV": {"HSE06": 6.09, "DD-r²SCAN": 6.9, "r²SCAN": 4.94}, "gap_under_pressure_meV_per_GPa": {"HSE06": 8.8, "DD-r²SCAN": 11.3, "r²SCAN": 11.1}, "dipole_to_add_per_unit_charge_for_the_conduction_band_in_HSE06_eV": [-0.1, 2.9, 3.4, 0.0, 0.0, 0.0]}, "states": [{"charge": -1, "net_spin_μB": 0, "structure_in_HSE06": {"point_group_within_0.1_Å": "1", "in_words": "One Lu has 7 O at 2.13 to 2.33 Å, and lies on a site of Hf, which in the perfect crystal has 7 neighbours at a mean 2.15 Å.", "nearest_atoms_Å": ["Lu 0.00 0.00 0.00", "O 0.90 1.77 -0.79", "O 1.43 -1.05 1.29", "O -1.82 1.02 -0.79", "O -0.59 1.00 1.92", "O -1.14 -1.44 -1.32", "O -1.28 -1.42 1.29", "O 1.61 -1.06 -1.32"]}, "Bader_charges_and_volumes_in_HSE06": "Lu +2.25 e and 11.1 Å³; the perfect host's Hf +2.78 e and 9.7 Å³; the perfect host's O -1.39 e and 11.9 Å³", "elastic_dipole_eV": {"HSE06": [4.9, 9.7, 8.5, -1.2, -0.4, -0.1], "DD-r²SCAN": [5.4, 10.1, 8.8, -1.2, -0.4, -0.1], "r²SCAN": [4.8, 9.2, 8.2, -1.1, -0.4, -0.1]}, "relaxation_volume_Å3": {"HSE06": 5.4, "DD-r²SCAN": 5.4, "r²SCAN": 5.2}, "relaxation_volume_with_the_Fermi_level_at_the_conduction_band_Å3": {"HSE06": 4.0, "DD-r²SCAN": 3.6, "r²SCAN": 3.5}, "slopes_of_the_formation_energy": {"meV_per_%_of_biaxial_strain": {"(0 0 1)": {"HSE06": -96, "DD-r²SCAN": -102, "r²SCAN": -91}}, "meV_per_%_of_strain_under_uniaxial_stress": {"[1 0 0]": {"HSE06": -6, "DD-r²SCAN": -8, "r²SCAN": -6}}}}], "agreement_of_the_methods": "Each of the defect's volumes and slopes has 3 methods. Of the 3 that aren't close to zero, they agree on every sign, and their range is a median 11% of the largest size.", "series_in_HSE06": {"hydrostatic_pressure": {"volume_change_%": [-1.5, 0.0, 1.5], "pressure_GPa": [3.48, 0.0, -3.15], "band_gap_eV": [6.121, 6.085, 6.062], "charge_-1": {"change_in_formation_energy_meV": [118, 0, -109], "mean_distance_from_Lu_to_its_7_nearest_O_Å": [2.232, 2.245, 2.258]}}, "biaxial_strain_on_(0 0 1)": {"strain_%": [-2.0, -1.0, 0.0, 1.0, 2.0], "stress_GPa": [-10.51, -5.04, 0.0, 4.52, 8.34], "volume_change_per_unit_strain": 1.42, "band_gap_eV": [6.093, 6.098, 6.085, 6.081, 6.102], "rise_of_the_valence_top_beyond_its_mean_slope_meV": [17, -2, 0, -3, -18], "charge_-1": {"change_in_formation_energy_meV": [177, 100, 0, -93, -169], "mean_distance_from_Lu_to_its_7_nearest_O_Å": [2.222, 2.233, 2.245, 2.257, 2.269]}}, "uniaxial_stress_along_[1 0 0]": {"strain_%": [-1.0, 0.0, 1.0], "stress_GPa": [-3.36, 0.0, 3.11], "volume_change_per_unit_strain": 0.54, "band_gap_eV": [6.071, 6.085, 6.102], "charge_-1": {"change_in_formation_energy_meV": [7, 0, -5], "mean_distance_from_Lu_to_its_7_nearest_O_Å": [2.24, 2.245, 2.249]}}}, "run_times": ["HSE06 relaxation and search for lower states of the perfect supercell, in the DFT code (144 atoms): 43 s on one H200.", "HSE06 relaxation and search for lower states, in the DFT code (144 atoms): 45 s on one H200.", "HSE06 relaxations and searches for lower states under strain of the perfect supercell, in the DFT code, 3 runs (144 atoms): 71 to 142 s each on one H200.", "HSE06 relaxations and searches for lower states under strain, in the DFT code (144 atoms): 282 s on one H200.", "DD-r²SCAN relaxation and search for lower states of the perfect supercell, in the DFT code (144 atoms): 57 s on one H100.", "DD-r²SCAN relaxation and search for lower states, in the DFT code (144 atoms): 72 s on one H200.", "r²SCAN relaxation and search for lower states of the perfect supercell, in the DFT code (144 atoms): 171 s on 16 vCPUs (AMD EPYC).", "r²SCAN relaxation and search for lower states, in the DFT code (144 atoms): 335 s on 16 vCPUs (Intel Xeon)."]}